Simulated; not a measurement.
{"formula": "Hf4Ru3Ir", "space_group": "I4/mmm", "property": "magnetic ground state among collinear orders", "method": {"name": "r²SCAN", "program": "dft", "known_error": "On metals with no moment on V to Ni or in an f shell in our tests, it told rightly whether a magnet has a net moment or is an antiferromagnet in 4 of 7, gave moments to 7 of 18 that have no magnetic order, and made weak magnets' moments several times too large. Its competing phases and elements may have used any of our builds. Put on one zero, their energies agreed within 0.13 meV per atom in nine of ten, but about one magnetic run in fifty ended in another state."}, "notes": ["The moments are spins alone, and a site's is that within a sphere whose radius is about 0.4 of its atom's shortest bond.", "A label such as Ru1 counts that element's sites, in the structure's order.", "The values with spin–orbit coupling rest on a further run, with no atom moved and the spins started along c. All the others leave it out.", "The polarisation is averaged over about 0.1 eV."], "caution": "Some of these results are doubtful; see the notes after them.", "structure": {"cell": {"a": 4.591, "c": 12.881}, "sites": [["Hf", "8g", 0, 0.5, 0.1256], ["Ru", "2a", 0, 0, 0], ["Ru", "4e", 0, 0, 0.2499], ["Ir", "2b", 0, 0, 0.5]], "relaxed_in": "r²SCAN", "starting_structure": "a guess, made by putting other elements into another crystal's structure, and relaxing or resizing it with learned potentials"}, "values": {"magnetic_order": "ferromagnetic", "kind_of_order_is_decided_in_this_method": false, "net_moment_μB_per_formula_unit": 0.34, "magnetisation_T": 0.029, "site_moments_μB": {"Ru1": 0.28, "Ir": 0.15}, "spin_polarisation_at_fermi_level_percent": 15, "with_spin_orbit": {"sizes_of_spin_moments_μB": {"Ru": {"from": 0.03, "to": 0.27}}, "net_spin_moment_μB_per_formula_unit": 0.33}, "without_it_on_the_same_k_points": {"sizes_of_spin_moments_μB": {"Ru": {"from": 0.02, "to": 0.26}}, "net_spin_moment_μB_per_formula_unit": 0.33}, "list_of_orders": [{"order": "parallel spins (0.1 μB on Ir)", "energy_meV_per_magnetic_atom": 0}, {"order": "no moments", "energy_meV_per_magnetic_atom": 0.1}, {"order": "spins opposed in all of the Ir–Ru1 pairs at 6.45 Å (0.1 μB on Ir)", "energy_meV_per_magnetic_atom": 1.5}]}, "ground_state": {"method": "r²SCAN", "program": "dft", "energy_above_hull_meV_per_atom": 28}, "notes_on_the_results": {"notes": ["By their coarse meshes of k-points, the list's energies can be several meV off.", "The magnetic order is undecided, since the lowest states are too close to rank with confidence. One of them has opposed spins and no net moment, and the values are for another. DFT often gives a metal weak moments that the real one lacks, so this one's may not be real.", "This is the lowest state found from five collinear starts. The list's distances and energies, per magnetic atom, are from rougher runs with fewer k-points, on the structure relaxed from parallel spins. With the two compared states relaxed and with the full k-points, the best other state (spins opposed in all of the pairs at 6.45 Å) lies 0.4 meV per magnetic atom higher. The atoms that count as magnetic here are 1/3 of the Ru and all of the Ir."]}}